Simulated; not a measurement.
{"film": "amorphous Ga–Zn oxide (Ga:Zn = 2:1)", "defect": "an added N₂ molecule", "series": "N₂ molecules in amorphous Ga–Zn oxide (Ga:Zn = 2:1), from site to site", "method": "Plane-wave PAW DFT in our DFT code, at the one k-point (¼, ¼, ¼) and at the film's own fixed lattice. r²SCAN found the structures, with the middle of a smooth cutoff at 330 eV in the searches and then at 540 eV. HSE06, DD-PBE0 and HISS are single points at those structures, at 510 eV. DD-PBE0 has 1/ε∞ = 0.313 of exact exchange, by the film's calculated ε∞, and HISS is a double range-separated hybrid. An even number of electrons was relaxed without spin, and then tested for a lower magnetic state in r²SCAN, but not in the hybrids. \"HSE06, relaxed\" is no single point, but has each structure converged again in HSE06. At each charge DFT relaxed starting structures about the site. Where a first round of those gave a form of the wanted sort, with an even number of electrons, a learned potential proposed more. The lowest form of that sort was taken, which needn't be the lowest in the cell. Where hops were searched, it then settled, step by step, into any lower minimum that it reaches with its charge kept, either over less than 0.2 eV or, if that minimum is no hop away, by a way no higher than its lowest hop. The film wasn't annealed about it. Only whole, neutral N₂ was searched. The first starts lay within about 3.5 Å of the chosen O, and were followed wherever they relaxed to. No dispersion correction was added, which would lower a molecule's energy in the film. Its turning and rattling are treated as harmonic vibrations, which is crude in a wide void. A hop moves the defect by over 1.5 Å, or changes which anions are bonded to each other. It keeps its charge all the way, and in r²SCAN has a barrier back of at least 0.15 eV. Ways on which the charge leaves for a band weren't aimed at, and don't count. A hop may only cross the void that it's in, and leaving that can take several times as much, so the lowest doesn't show how mobile it is. It starts beside its cell's widest void, so the barriers to leaving that are probably higher than those between narrower places. A hop's barrier is r²SCAN's highest saddle over the start, with no zero-point energy or correction for images. Where it has several, those within 0.1 eV of that one were tested too, and some lower ones, as where its prefactor is large. Its rate adds the waiting time over any of them that lengthens the wait by a quarter or more in some method. An untested one may still be the slowest. A rate is along that one way, and counts no time in any minimum but the start. A hop's end may fall further. A single hop may be undone, so these aren't the activation energies of diffusion. Climbing-image nudged elastic bands (NEBs) ran towards the likeliest neighbouring minima. A saddle was sought at each hump, and any that converged was relaxed down both sides, until saddles, or NEBs with no hump, joined the two ends, or a few rounds had run. The lowest hops found are given, with each sort of end in turn. Rates are from harmonic transition-state theory with quantum modes and no thermal expansion, times Skodje and Truhlar's tunnelling factor for a parabolic barrier. A prefactor is one saddle's rate divided by exp(−barrier/kT), so it includes the zero-point energy, which the barrier leaves out. Every method's rate has r²SCAN's prefactor, in which any other mode within 15 cm⁻¹ of zero counts as 15. The modes are the whole cell's, at the lower cutoff. Structures and charges are r²SCAN's. A way that was still unjoined after a few rounds of NEBs was dropped, unless those put it under every joined hop, in which case more were run. In, Ga and Zn count as bonded to O, F or N within 2.65, 2.35 and 2.5 Å, and to Cl within 0.35 more. Two anions are bonded within 2.1 Å, or 2.3 with Cl. A metal's count of O leaves out an added O₂. Its bond to O is broken or made if it passes that length by 0.15 Å on both sides.", "film's_making": "The film is modelled by 8 cubic, periodic and stoichiometric cells of 168 atoms, with no surface and no hydrogen of their own. A learned potential cooled each from a melt, at 10 K/ps from 1,900 to 700 K, at no pressure. r²SCAN relaxed the cells to zero pressure, though a cube keeps a shear stress of about 1 GPa, and aged them: it put a vacancy (neutral, and +2) or a proton at each O, or a hydride beside each metal atom, relaxed, undid that and relaxed again, and kept any form that was over 0.04 eV lower with no O–O or metal–metal bond. A wider search can still find lower ones. A sputtered or ALD film isn't made so, and its structure may differ.", "known_errors": "At 14 sites of seven such defects in two compositions, r²SCAN's search was repeated with about twice the starts and paths. Two, of F and Cl in an O's place, found lower starts and hadn't ended. Of the others' 14 lowest barriers, eight stayed within 0.05 eV, and six fell, by 3 to 23%, so a lower hop is often missed. Converged again in cells four times as large, in r²SCAN at the lower cutoff, 13 barriers moved by 0.06 eV (root mean square; 4% of their mean), and one of them by about 20%. Another, which moves 26 atoms, didn't converge there. At the same structures, 94 r²SCAN barriers, none of them O₂'s, differed in VASP by 0.05 eV (root mean square; 4% of their mean), and the oxide ion's by 9%. Against the RPA at the same structures, 131 barriers of F, Cl, N₂ and the oxide ion differed by 8% in r²SCAN, 4% in HSE06, 5% in DD-PBE0 and 14% in HISS (root mean squares, over their mean of 1.3 eV). These defects' prefactors weren't tested, and nor was the harmonic approximation.", "lab_check": "We know of no measured barrier or rate that is surely this defect's, so these values are unchecked.", "cell": {"atoms": "Ga48 Zn24 O96", "side_Å": 12.77, "film's_density_g/cm³": 5.08}, "site": "cell 2, site 85, an O that was chosen beside its cell's widest void", "charges": [{"charge": "0", "start": {"it_is": "an N₂ molecule", "bonds": ["N–N at 1.098 Å"], "its_anions": [{"atom": "N", "its_metals_(and_how_many_O_each_has)": "Zn at 2.32 Å (3 O)", "Bader_charge_e": -0.03}, {"atom": "N", "its_metals_(and_how_many_O_each_has)": "Zn at 2.35 Å (4 O), Zn at 2.45 Å (4 O)", "Bader_charge_e": -0.09}]}, "search": "12 relaxations at neighbouring places, 16 NEBs and 15 saddles, some of which may be the same", "hops": [{"hop": "N₂ moves to another place", "its_move_Å": 2.35, "saddles_on_the_way": 1, "film's_change": {"furthest_move": "N by 2.41 Å", "move_over_0.5_Å": "2 N, 1 Zn, 3 O and 1 Ga", "bonds_broken": "3 Ga–O and 1 Zn–O", "bonds_made": "1 Zn–O"}, "saddle": {"its_unstable_mode_moves_most": "Zn", "bonds": ["N–N at 1.096 Å"], "its_anions": [{"atom": "N", "its_metals_(and_how_many_O_each_has)": "none", "Bader_charge_e": -0.01}, {"atom": "N", "its_metals_(and_how_many_O_each_has)": "Zn at 2.40 Å (3 O)", "Bader_charge_e": -0.09}], "moving_O's_metals": "Ga at 1.86 Å (5 O), Zn at 2.02 Å (4 O), Ga at 2.34 Å (5 O), Zn at 2.39 Å (5 O)", "atoms_within_3.5_Å_of_the_moving_O_xyz": "O 0.00 0.00 0.00; Ga -0.97 1.49 0.57; Zn 0.09 -0.18 -2.01; Ga 1.72 -0.26 1.57; Zn -1.44 -1.06 1.59; N -0.07 -2.52 -0.22; N 0.97 -2.44 0.13; O 2.60 0.87 0.30; O 0.41 -1.08 2.56; O -0.05 2.88 -0.24; O -2.44 0.58 1.50; O -2.42 1.57 -0.74; Zn 1.72 2.43 -0.68; O -0.37 1.85 2.40; O 1.77 1.14 -2.33; O 0.94 -1.79 -2.73; Ga 3.15 0.29 -1.38", "imaginary_wavenumber_cm⁻¹": 81}, "end": {"it_is": "an N₂ molecule", "bonds": ["N–N at 1.094 Å"], "its_anions": [{"atom": "N", "its_metals_(and_how_many_O_each_has)": "none", "Bader_charge_e": -0.05}, {"atom": "N", "its_metals_(and_how_many_O_each_has)": "none", "Bader_charge_e": -0.07}]}, "end_over_the_start_eV": {"r²SCAN": 0.44, "HSE06": 0.37, "DD-PBE0": 0.34, "HISS": 0.27, "HSE06, relaxed": 0.37}, "barrier_eV": {"r²SCAN": 0.72, "HSE06": 0.67, "DD-PBE0": 0.67, "HISS": 0.67, "HSE06, relaxed": 0.68}, "barrier's_range_across_methods": {"eV": 0.05, "percent_of_their_mean": 7}, "zero-point_change_eV": -0.02, "rates": {"100 °C": {"prefactor_THz": 32.0, "log10_of_the_rate_per_second": {"r²SCAN": 3.8, "HSE06": 4.4, "DD-PBE0": 4.4, "HISS": 4.4, "HSE06, relaxed": 4.3}, "range_in_decades": 0.6}, "250 °C": {"prefactor_THz": 33.0, "log10_of_the_rate_per_second": {"r²SCAN": 6.6, "HSE06": 7.0, "DD-PBE0": 7.1, "HISS": 7.0, "HSE06, relaxed": 7.0}, "range_in_decades": 0.5}, "400 °C": {"prefactor_THz": 33.0, "log10_of_the_rate_per_second": {"r²SCAN": 8.1, "HSE06": 8.5, "DD-PBE0": 8.5, "HISS": 8.5, "HSE06, relaxed": 8.4}, "range_in_decades": 0.4}}}], "barriers_of_the_other_hops_that_were_found,_in_r²SCAN_at_the_lower_cutoff_eV": [0.8, 2.94, 3.0]}], "note_on_the_runs": "A run of rough relaxations has up to four, with the time of all and the steps of the longest.", "run_times": ["rough r²SCAN relaxations of a search, in our DFT code, 3 runs (170 atoms): 422 to 624 s each on 4 vCPUs (AMD EPYC, AMD EPYC 9755).", "rough r²SCAN bands, with their saddles and descents, in our DFT code, 16 runs (170 atoms): 191 to 7,239 s each on 4 vCPUs (AMD EPYC, AMD EPYC 9755, Intel Xeon).", "r²SCAN saddle search and single point, in our DFT code (170 atoms): 373 s on 8 vCPUs (Intel Xeon 6975P-C).", "single points in HSE06, DD-PBE0, HISS, with the search for lower states, in our DFT code, 2 runs (170 atoms): 38 to 58 s each on one H100.", "HSE06 saddle search and single point, in our DFT code (170 atoms): 27 s on one H100.", "r²SCAN relaxation and single point, in our DFT code (170 atoms): 220 s on 8 vCPUs (AMD EPYC 9755).", "HSE06 relaxation and single point, in our DFT code (170 atoms): 22 s on one H100.", "the whole cell's rough r²SCAN force constants, by finite differences, in our DFT code, 2 runs (170 atoms): 210 to 231 s each on one H100."]}